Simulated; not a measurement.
{"property": "binding of a point defect to a dislocation", "host": "Pt", "host_structure": "fcc", "dislocation": "1/2⟨110⟩ 60° dislocation", "burgers_vector": "1/2⟨110⟩, 2.77 Å long", "line": "⟨110⟩", "glide_plane": "{111}", "defect": "Au in place of Pt", "series": ["Substitutes for Pt, and its vacancy, at the 1/2⟨110⟩ 60° dislocation in Pt, by defect", "Au in place of Pt at the dislocations of Pt, by dislocation", "Substitutional Au at the 1/2⟨110⟩ 60° dislocation in fcc elements, by host"], "definition": "The defect's energy in the perfect crystal less that at its best place found at the core, each over the same cell without it, so that a positive value means attraction. The defect is defined by the atoms added and removed, and may take any shape.", "cell": "A periodic cell of 630 atoms, 8.3 Å long along the line, has two straight dislocations of opposite sign. Each lies 22 Å from the nearest other, and the cell was strained to cancel its mean normal stresses across the line, which leaves shear stresses of up to 0.9 GPa. Like dislocations repeat every 42 Å on a glide plane, which makes a split or spread core narrower than a lone one. One dislocation takes the defect.", "method": "Plane-wave PAW DFT in our DFT code, at 0 K, with no vibrations or spin–orbit coupling. Every run has a cutoff of 330 eV (the middle of its fade, and below the program's default for many elements), with our DFT code's larger frozen core for Pt, and Gaussian smearing of 0.25 eV. PBEsol relaxed the structures, at its own lattice. The values in r²SCAN and RPBE are single points on those, scaled to each one's own volume. Each supercell's energy follows our DFT code's search for lower electronic states, magnetic ones included. The reference is a perfect supercell of 243 atoms with the same length along the line. Forces are under 0.02 eV/Å, with the atoms over 11 Å across the line from the defect held, on a 1×1×2 k-mesh that is shifted by a quarter step. Half-shifted meshes of 2×2×8 and 3×3×8 in the two cells, run from the same moments with no new search, change PBEsol's binding by +0.00 eV, which is added to each method's value. They also decide between places within 0.08 eV.", "search": "At the core the learned potential PET-MAD made 37 relaxations, from unlike sites and from random leaps. DFT relaxed 6 structures: the lowest of those and some sites picked for their strain or bonding. The perfect crystal was searched likewise, with 1 in DFT.", "known_errors": "This kind of calculation narrowly missed its check against measurements. r²SCAN gave 9 of 13 bindings within a factor of 1.5 (median error 18%), while H in Al, N in Fe, O in Ta and Ag in Al were 36 to 70% too weak. Differences between like cases had 13 of 16 signs right, but a median error of 53%, where 50% was allowed. That covers only the hosts Al, Fe, Ni, Cu, Ag, Ta and W. In a test with embedded-atom potentials, this cell bound a vacancy 15% more strongly in Al and 26% more strongly in Cu than a cell over twice as wide. In 5 DFT repeats, a line at least half as long again changed the binding by 0.015 eV (3%) on average. In 11 random cases, a search twice as wide and from another seed changed none by over 0.03 eV (3%). On nine bindings in Al, Cu, Mo and W, eight of them in smaller cells, r²SCAN in VASP differed by 0.012 eV (2%) on average, and by at most 0.035 eV (9%). On 27 in Al, Nb and Ta it differed by 0.029 eV (4%) on average, and most for Fe, whose moments differed too: by 0.12 eV (14%) in Ta, and by 0.23 eV in Nb, where our DFT code found no binding. In 58 tests of r²SCAN, PBEsol and RPBE on small cells, these settings gave forces within 0.5% of those at 600 eV with the default cores.", "binding_energy_eV": {"PBEsol": 0.25, "r²SCAN": 0.27, "RPBE": 0.25}, "agreement": "All find attraction. They span 0.02 eV, or 8% of their mean size.", "by_place": {"about": "PBEsol's binding at each unlike place that it relaxed, on the relaxations' mesh, plus the finer meshes' change of the best place's binding. So the other rows can be 0.1 eV off.", "columns": ["x from the core's middle (Å)", "y", "the clean site's volume (% over the crystal's)", "nearest atoms", "binding (eV)"], "rows": [[0.9, 1.9, 7.7, "11 Pt at 2.71–3.09 Å", 0.25], [-1.7, 1.9, 7.4, "12 Pt at 2.72–3.08 Å", 0.26], [-7.7, -11.7, -0.2, "12 Pt at 2.76–2.83 Å", 0.0, "between the dislocations"], [2.5, -0.3, -0.4, "11 Pt at 2.62–2.86 Å", -0.06], [-2.0, -0.4, -1.8, "12 Pt at 2.64–3.25 Å", -0.1]]}, "structures_in_PBEsol": {"about": "Of the main states. Atoms are given in Å from the guest, with z along the line, and at the core y normal to {111}. The crystal's nearest neighbours are 2.77 Å apart. A Löwdin charge depends on its basis, and suits only a comparison of the two places.", "clean_core": {"atoms_unlike_the_crystal's_by_common_neighbour_analysis_in_2.77_ang_of_line": {"hcp": 4, "other": 3}}, "at_the_core": {"ang_from_the_core's_middle": 2.2, "side": "away from the extra half-plane (stretched)", "clean_site's_Voronoi_volume_percent_over_the_crystal's": 7.7, "nearest_atoms": "11 Pt at 2.71–3.09 Å", "ang_off_its_site": 0.04, "host_atoms_that_moved_over_0.3_bonds": 0, "Lowdin_charge_e": 0.4, "moment_added_to_the_cell_muB": 0.0, "atoms": ["Au 0.00 0.00 0.00", "Pt -1.00 2.17 -1.28", "Pt -0.66 -2.33 1.23", "Pt 1.66 2.16 0.52", "Pt -0.03 0.00 -2.79", "Pt -0.02 0.00 2.79", "Pt -0.98 2.16 1.51", "Pt 1.62 -2.33 -0.29", "Pt 2.76 0.03 -0.74", "Pt -0.66 -2.33 -1.56", "Pt -2.73 -0.02 1.33", "Pt -2.73 -0.02 -1.46", "Pt 2.71 0.04 2.03", "Pt 1.62 2.13 -2.24", "Pt -2.91 -2.34 -0.12", "Pt 1.60 -2.30 2.49", "Pt -3.52 2.17 0.00", "Pt 1.60 -2.31 -3.05"]}, "in_the_perfect_crystal": {"nearest_atoms": "12 Pt at 2.78–2.79 Å", "ang_off_its_site": 0.0, "host_atoms_that_moved_over_0.3_bonds": 0, "Lowdin_charge_e": 0.43, "moment_added_to_the_cell_muB": 0.0, "atoms": ["Au 0.00 0.00 0.00", "Pt 0.00 0.00 -2.78", "Pt 0.00 0.00 2.78", "Pt -1.61 -2.28 0.00", "Pt 1.61 2.28 0.00", "Pt 0.81 -2.28 -1.39", "Pt -2.42 0.00 -1.39", "Pt -0.81 2.28 1.39", "Pt 2.42 0.00 1.39", "Pt 2.42 0.00 -1.39", "Pt -2.42 0.00 1.39", "Pt -0.81 2.28 -1.39", "Pt 0.81 -2.28 1.40", "Pt -1.60 -2.26 -2.77", "Pt 1.60 2.26 -2.77", "Pt 1.60 2.26 2.77", "Pt -1.60 -2.26 2.77", "Pt -3.20 2.26 0.00", "Pt 3.20 -2.26 0.00"]}}, "run_times": ["PBEsol relaxation of the host alone in the dipole's cell, with a search for lower electronic states, in our DFT code (630 atoms): 167 s on one H200.", "a search of a defect's sites and shapes, with the learned potential PET-MAD, 2 runs (243 to 630 atoms): 112 to 217 s each on 16 vCPUs (AMD EPYC).", "PBEsol relaxation of the defect in the dipole's cell, with a search for lower electronic states, in our DFT code, 6 runs (630 atoms): 155 to 164 s each on one H100.", "PBEsol single point of the host alone in the dipole's cell, on a finer mesh, in our DFT code (630 atoms): 90 s on one H200.", "PBEsol single point of the defect in the dipole's cell, on a finer mesh, in our DFT code, 2 runs (630 atoms): 165 s each on one H100.", "r²SCAN single point of the defect in the dipole's cell, with a search for lower electronic states, in our DFT code (630 atoms): 278 s on one H100.", "r²SCAN single point of the host alone in the dipole's cell, with a search for lower electronic states, in our DFT code (630 atoms): 267 s on one H100.", "RPBE single point of the defect in the dipole's cell, with a search for lower electronic states, in our DFT code (630 atoms): 142 s on one H100.", "RPBE single point of the host alone in the dipole's cell, with a search for lower electronic states, in our DFT code (630 atoms): 136 s on one H100.", "PBEsol relaxation of the host alone in the perfect supercell, with a search for lower electronic states, in our DFT code (243 atoms): 576 s on 16 vCPUs (AMD EPYC).", "PBEsol relaxation of the defect in the perfect supercell, with a search for lower electronic states, in our DFT code (243 atoms): 27 s on one H100.", "PBEsol single point of the host alone in the perfect supercell, on a finer mesh, in our DFT code (243 atoms): 25 s on one H200.", "PBEsol single point of the defect in the perfect supercell, on a finer mesh, in our DFT code (243 atoms): 26 s on one H100.", "r²SCAN single point of the defect in the perfect supercell, with a search for lower electronic states, in our DFT code (243 atoms): 47 s on one H100.", "r²SCAN single point of the host alone in the perfect supercell, with a search for lower electronic states, in our DFT code (243 atoms): 1,167 s on 16 vCPUs (AMD EPYC).", "RPBE single point of the defect in the perfect supercell, with a search for lower electronic states, in our DFT code (243 atoms): 24 s on one H100.", "RPBE single point of the host alone in the perfect supercell, with a search for lower electronic states, in our DFT code (243 atoms): 668 s on 16 vCPUs (AMD EPYC)."]}